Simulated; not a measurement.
{"property": "local vibrational modes of a defect", "host": "zinc-blende GaAs", "formula": "GaAs", "defect": "As on a site of Ga paired with Be on a site of Ga", "symbol": "As_Ga–Be_Ga", "charge": "0", "space_group_of_the_host": "F-43m", "series": ["Local modes of Be on a site of Ga paired with another defect, in zinc-blende GaAs", "Local modes of As_Ga–Be_Ga in zinc-blende GaAs, by charge", "Local modes of As_Ga–Be_Ga(0) across hosts"], "method": "Every value is calculated by DFT, and not measured, in the plane-wave PAW program VASP 6.6.1, and is in the meta-GGA r²SCAN unless it's under another method's name. The cell has 64 sites, on the lattice of r²SCAN in our DFT code, with a shifted 2×2×2 k-mesh, a cutoff of 500 eV and the PAW files As_GW, Be and Ga_d_GW. Each run began with a rough one in PBEsol. The form and spin that it starts from were the lowest at this charge in HSE06, in a search of many sites, shapes and spins in our DFT code, on an earlier build, in which this charge is stable for some Fermi levels. That leaves out states whose carrier spreads into the host's bands. Such a search misses a lower form in about 4% of cases. r²SCAN relaxed that start, and moved the light atom (Be#1) by ±0.02 Å along three axes. The other force constants began as the perfect supercell's in r²SCAN, with guessed springs for new bonds. Those that a local mode needs were then calculated, by further moves along it, until at least 95% of it lay along calculated moves. That analysis is by our own code. To compare methods, r²SCAN, the screened hybrid HSE06 and the GGAs PBEsol and RPBE were each set to relax the defect in a cell of 64 sites with one k-point, and to move it there along the highest of those modes, up to three (only the highest of a degenerate set), allowing for a small change in their shape. All keep that one lattice. Each method's own would change its values. There is no dispersion term, spin–orbit coupling, temperature or zero-point expansion of the lattice.", "lab_check": "For modes of heavier atoms, r²SCAN passed a check against 45 measured lines in semiconductors, with none in an oxide. It found no mode for one. Its harmonic values of the rest were 2.0% off on average and 9% at worst, and its changes between defects in one host were 8% off, with the right sign in 269 of the 270 that were over 3%. HSE06 was about 2% off, and PBEsol and RPBE 3 to 4% too low. Over both H and heavier atoms, 45 isotope shifts were 4.6% off. Most of the measured lines were read in abstracts, reviews and tables, and no mode in a gap of the host's bands was among them.", "known_error": "No larger cell was tried in this host. In silicon, a cell of this size with this k-mesh mostly gave wavenumbers up to 3% lower than one of 216 sites, and another structure for H beside Pt or Ag. Harder PAW files at 950 eV changed 115 defects' modes by 0.5% on average and 7% at most. Moving every atom changed three defects' by at most 0.2%. A mode near a band's edge can count as local in one cell and not in another, and one can be missed if it's weakly localised, above all in a gap, or if it lies mostly on a displaced neighbour. Under 1,000 cm⁻¹ HSE06's values, which come from its forces, are now and then rough. ", "definitions": "A local mode here lies outside the perfect crystal's phonon bands (over 1% above their top, or in a gap and 2.5% clear of them), and has at least 30% of its kinetic energy on the light atoms and their neighbours. The defect's other atoms may have modes of their own, which are given apart, and only where they were calculated and lie over 2% above the bands. The point group is that of the atoms within about 3 Å of the defect, to 0.05 Å. Modes that it makes degenerate are given as one, at their mean, since the cell's shape and its k-points can split them, and can lower the point group too. Wavenumbers are harmonic unless they're called anharmonic, and are for each element's commonest isotope. Whether a mode shows in infrared absorption or Raman scattering isn't calculated. A light atom's force constants and own wavenumbers are with every other atom held, along its three principal axes, and aren't lines of a spectrum. Its quartiles are those of the wavenumbers among which its kinetic energy along that axis is shared once all atoms move. Inside the host's bands these are rough, since they rest mostly on the perfect crystal's force constants, and are no sharp lines. A small v is a vacancy.", "structure_in_r²SCAN": {"shape": "One As lies on a 4-fold site of Ga, with 4 As at 2.54 to 2.57 Å. One Be lies on a 4-fold site of Ga, with 4 As at 2.28 to 2.30 Å. Those two atoms are 3.99 Å apart.", "point_group": "Cs", "atoms_Å": {"Be#1": "0.000 0.000 0.000", "As#2": "1.320 1.292 1.340", "As#3": "-1.340 1.293 -1.320", "As#4": "1.298 -1.370 -1.298", "As#5": "-1.290 -1.407 1.290", "As#6": "-2.824 -0.059 2.823"}, "largest_force_left_eV/Å": 0.01}, "electrons_in_r²SCAN": {"net_spin_μB": 1, "moments_in_the_atoms'_spheres_μB": {"As#5": 0.1, "As#6": 0.08}, "least_gap_within_one_spin_at_the_k_point_eV": 0.99, "energies_of_other_net_spins_above_it_unrelaxed_with_64_sites_and_one_k_point_eV": {"3 μB": 1.73}}, "top_of_the_host's_phonon_bands_in_r²SCAN": "285 cm⁻¹, from the force constants of a perfect cell of 216 sites. Those lack the long-range field of the longest longitudinal optical waves, which may lie higher, or in a gap. Without that field a gap among the optical bands can also close, and a mode in it then isn't listed.", "local_modes": [{"r²SCAN_wavenumber_cm⁻¹": 482, "degeneracy": 1, "lies": "69% above the host's phonon bands", "shares_of_its_kinetic_energy": {"Be#1": 0.93, "As#2": 0.03, "As#3": 0.03}, "moves_for_a_longest_of_1": {"Be#1": "0.71 0.00 0.71", "As#2": "-0.04 -0.03 -0.04", "As#3": "-0.04 0.03 -0.04"}, "changes_of_bonds_with_those_moves": {"Be#1–As#2": -0.89, "Be#1–As#3": 0.89}, "direction_of_Be#1's_move": "0° from a ⟨110⟩ direction", "by_method_with_64_sites_and_one_k_point_cm⁻¹": {"r²SCAN": 473, "HSE06": 500, "PBEsol": 474, "RPBE": 500}, "methods'_range_as_%_of_their_mean": 5.6}, {"r²SCAN_wavenumber_cm⁻¹": 477, "degeneracy": 1, "lies": "67% above the host's phonon bands", "shares_of_its_kinetic_energy": {"Be#1": 0.93, "As#4": 0.03}, "moves_for_a_longest_of_1": {"Be#1": "-0.16 0.97 0.16", "As#4": "0.03 -0.04 -0.03"}, "changes_of_bonds_with_those_moves": {"Be#1–As#2": -0.6, "Be#1–As#3": -0.59, "Be#1–As#4": 0.82, "Be#1–As#5": 0.44}, "direction_of_Be#1's_move": "13° from a ⟨100⟩ direction", "by_method_with_64_sites_and_one_k_point_cm⁻¹": {"r²SCAN": 490, "HSE06": 488, "PBEsol": 505, "RPBE": 521}, "methods'_range_as_%_of_their_mean": 6.6}, {"r²SCAN_wavenumber_cm⁻¹": 447, "degeneracy": 1, "lies": "57% above the host's phonon bands", "shares_of_its_kinetic_energy": {"Be#1": 0.93, "As#5": 0.03, "As#4": 0.02}, "moves_for_a_longest_of_1": {"Be#1": "0.69 0.23 -0.69", "As#4": "-0.04 0.02 0.04", "As#5": "-0.03 -0.04 0.04"}, "changes_of_bonds_with_those_moves": {"Be#1–As#2": -0.13, "Be#1–As#3": -0.14, "Be#1–As#4": -0.7, "Be#1–As#5": 0.98}, "direction_of_Be#1's_move": "13° from a ⟨110⟩ direction", "by_method_with_64_sites_and_one_k_point_cm⁻¹": {"r²SCAN": 463, "HSE06": 478, "PBEsol": 465, "RPBE": 487}, "methods'_range_as_%_of_their_mean": 5.1}], "light_atoms_in_r²SCAN": [{"atom": "Be#1", "neighbours_Å": {"As#2": 2.282, "As#3": 2.282, "As#4": 2.291, "As#5": 2.304}, "principal_axes": [{"axis": "0.71 0.00 0.71", "force_constant_eV/Å²": 7.23, "own_wavenumber_cm⁻¹": 467, "quartiles_cm⁻¹": [480, 480, 480]}, {"axis": "0.16 -0.97 -0.16", "force_constant_eV/Å²": 7.07, "own_wavenumber_cm⁻¹": 462, "quartiles_cm⁻¹": [480, 480, 480]}, {"axis": "-0.69 -0.23 0.69", "force_constant_eV/Å²": 6.22, "own_wavenumber_cm⁻¹": 433, "quartiles_cm⁻¹": [450, 450, 450]}]}], "bonds_by_method_with_64_sites_and_one_k_point_Å": {"mean from Be#1 to As#2, As#3, As#4 and As#5": {"r²SCAN": 2.284, "HSE06": 2.276, "PBEsol": 2.271, "RPBE": 2.254}}, "host_crystal": {"primitive_cell_Å": ["2.8340 -2.8341 0.0000", "-2.8340 0.0000 -2.8340", "2.8340 2.8341 0.0000"], "supercell_matrices": {"64 sites": [[2, 4, 2], [2, 0, 2], [2, 0, -2]]}}, "run_times": ["r²SCAN relaxation, force constants and local modes, in VASP, in the small cell, on a 2×2×2 k-mesh (64 atoms): 4,678 s on 32 vCPUs (AMD EPYC).", "r²SCAN relaxation and displacements, in VASP, in the small cell (64 atoms): 1,117 s on 32 vCPUs (Intel Xeon).", "HSE06 relaxation and displacements, in VASP, in the small cell (64 atoms): 2,345 s on 32 vCPUs (Intel Xeon).", "PBEsol relaxation and displacements, in VASP, in the small cell (64 atoms): 606 s on 32 vCPUs (AMD EPYC).", "RPBE relaxation and displacements, in VASP, in the small cell (64 atoms): 673 s on 32 vCPUs (AMD EPYC).", "r²SCAN single point at another spin, in VASP, in the small cell (64 atoms): 112 s on 32 vCPUs (Intel Xeon)."]}